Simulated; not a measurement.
{"title": "Diffusion of Au through MoP, as an interstitial", "series": ["Au in conducting borides, oxides and phosphides, between the sites", "Guests in MoP, between the sites"], "method": "Plane-wave PAW DFT in our DFT code, in a neutral periodic cell of the ideal crystal, of fixed size, at 0 K, with no zero-point energy or spin–orbit coupling. The learned potential PET-OMat-S 1.0 proposed starting structures, and gives none of the values. r²SCAN relaxed them with quicker settings: a 2×2×2 k-mesh, a smearing of 0.2 eV, coarser grids, larger cores for a host's late metals, and plane waves that fade out around 390 eV. r²SCAN's energies are single points at those structures, on a 5×5×5 mesh (interpolated from a coarser one) with that cutoff at 450 eV and a search for lower electronic and magnetic states, and are extrapolated from a smearing of 0.1 eV to none. PBEsol, RPBE and optB86b-vdW gave single points on the coarse mesh, with spin only where r²SCAN has moments and with those structures stretched to each one's own lattice, and take r²SCAN's correction for the mesh.", "search": "The potential found 12 forms and tried 76 paths between them. r²SCAN then made 18 relaxations, screened the saddles that could matter by single points, and made 8 climbing-image elastic bands, from bent starts. No saddle's vibrations were calculated. The search lets the guest push out a host atom that stays near, but adds no other defect to the ideal crystal. This is diffusion through the perfect lattice, while in a real film grain boundaries are often much faster.", "definitions": "The migration barrier is the highest saddle of the lowest path found on which the guest can travel without end, over the defect's lowest form. The highest saddle over the guest's own element is the solution energy plus the barrier. The guest comes from face-centred cubic Au. A relaxation volume is by how much the defect would swell the crystal at a fixed shape (which the bulk modulus also assumes), and directions are on the conventional cell's three axes.", "known_errors": "Interstitials' barriers in compounds haven't been checked against measurements. In tests, a final mesh 1.6 times as dense moved 9 barriers by 0.01 eV on average (0.4% of their size, and 0.03 eV at most), and 21 vacancies' formation energies by 0.03 eV on average (1.4% of their size, and 0.13 eV at most). Cells of twice the size moved 14 barriers by 0.09 eV on average (3.0% of their size, and 0.39 eV at most), and 12 vacancies' formation energies by 0.07 eV on average (2.3% of their size, and 0.29 eV at most). VASP in our DFT code's place moved 7 barriers by 0.01 eV on average (0.3% of their size, and 0.02 eV at most), and 4 vacancies' formation energies by 0.01 eV on average (0.3% of their size, and 0.02 eV at most). The search can miss a lower path or form. Of 53 routes that a test searched again, twice as hard and with other potentials, 4 ended with a saddle or a resting form over 0.1 eV lower, and 2 with one that much higher, by up to 23% of the barrier. ", "host": {"name": "MoP", "structure": "WC type", "space_group": "P-6m2 (187)", "r²SCAN lattice constants, Å": [3.236, 3.236, 3.181], "r²SCAN bulk modulus, GPa": 233, "supercell": "128 sites, at least 12.73 Å from their images", "formation energy, eV per atom": {"r²SCAN": -0.71, "PBEsol": -0.76, "RPBE": -0.63, "optB86b-vdW": -0.69}, "r²SCAN mean Bader charges, e": {"Mo": 0.81, "P": -0.81}, "r²SCAN chemical potentials, in eV from the pure elements'": {"Mo-rich": {"Mo": 0.0, "P": -1.41}, "P-rich": {"Mo": -1.41, "P": 0.0}}}, "values": {"migration barrier, eV": {"r²SCAN": 1.18, "PBEsol": 1.21, "RPBE": 1.24, "optB86b-vdW": 1.28}, "solution energy, eV": {"r²SCAN": 7.34, "PBEsol": 7.11, "RPBE": 6.89, "optB86b-vdW": 7.03}, "highest saddle over the guest's own element, eV": {"r²SCAN": 8.53, "PBEsol": 8.31, "RPBE": 8.13, "optB86b-vdW": 8.32}, "directions": "That barrier is for travel within the (0 0 1) plane or any equivalent.", "migration barrier in all three dimensions, eV": {"r²SCAN": 1.99, "PBEsol": 2.15, "RPBE": 2.02, "optB86b-vdW": 2.04}, "with the guest never resting on a host atom's site": {"lowest such form over the lowest of all, eV": {"r²SCAN": 0.3, "PBEsol": 0.42, "RPBE": 0.47, "optB86b-vdW": 0.43}, "migration barrier from that form, eV": {"r²SCAN": 1.69, "PBEsol": 1.72, "RPBE": 1.55, "optB86b-vdW": 1.61}}, "agreement": "r²SCAN, PBEsol, RPBE and optB86b-vdW put the migration barrier from 1.18 to 1.28 eV, a spread of 8% of r²SCAN's value."}, "rates": {"about": "Each is log₁₀ of a rate in s⁻¹, as ν exp(−E/kT) with that functional's energy. ν is 2.5 THz, the frequency in a sine-shaped well of the limiting hop's r²SCAN height, length and mass. That leaves out the entropy and the number of equivalent hops, which can add two or more decades, and an error of 0.1 eV is 0.75 decades at 400 °C.", "one interstitial's passages over the highest saddle": {"100 °C": {"r²SCAN": -3.6, "PBEsol": -3.9, "RPBE": -4.4, "optB86b-vdW": -4.9}, "400 °C": {"r²SCAN": 3.5, "PBEsol": 3.4, "RPBE": 3.1, "optB86b-vdW": 2.8}, "800 °C": {"r²SCAN": 6.8, "PBEsol": 6.7, "RPBE": 6.6, "optB86b-vdW": 6.4}}}, "the lowest form, in r²SCAN": {"form": "The guest is on a site of P, 0.01 Å from its centre. An atom of P (2.3 Å from the guest) lies off the sites, 2.21 Å from an atom of Mo.", "guest's nearest atoms' distances, Å": {"P": [2.34], "Mo": [2.58, 2.6, 2.61, 2.61, 2.72, 2.72]}, "guest's Bader charge, e": -0.74, "guest's Bader volume, Å³": 17.9, "guest's moment, μB": 0.0, "relaxation volume, Å³": 24.8, "atoms around the guest (x y z from it, Å)": "P 0.00 1.81 -1.48; Mo 0.00 -1.99 1.65; Mo 0.00 -1.98 -1.68; Mo 1.76 0.99 1.65; Mo -1.76 0.99 1.65; Mo -1.97 0.83 -1.69; Mo 1.97 0.82 -1.69; P 0.00 0.02 3.09; P 0.00 -0.07 -3.17; P 1.61 -2.80 0.00; P -1.62 -2.80 0.00; P 1.68 2.85 0.02; P -1.69 2.85 0.02; P 3.32 -0.05 0.05; P -3.32 -0.05 0.05"}, "the highest saddle, in r²SCAN": {"on a hop in which": "an atom of P moves 1.74 Å and the guest moves 1.72 Å", "guest's nearest atoms' distances, Å": {"P": [2.27, 2.47, 2.61], "Mo": [2.49, 2.49, 2.63, 2.63]}, "guest's Bader charge, e": -0.62, "guest's Bader volume, Å³": 16.9, "guest's moment, μB": 0.0, "relaxation volume, Å³": 22.9, "atoms around the guest (x y z from it, Å)": "P 2.23 -0.40 0.00; P -2.42 0.48 0.00; Mo -0.91 1.53 -1.75; Mo -0.91 1.53 1.75; P -0.69 -2.52 0.00; Mo 1.04 -1.75 -1.67; Mo 1.04 -1.75 1.67; Mo -2.29 -1.45 -1.60; Mo -2.29 -1.45 1.60; P 0.87 0.39 -3.14; P 0.87 0.39 3.14; P -0.72 3.23 0.00; Mo 2.62 1.31 -1.60; Mo 2.62 1.31 1.60"}, "path": {"about": "Energies here are r²SCAN's with the quicker settings, over form A, which is the lowest with the final ones. These hops can be repeated without end, and each round advances the guest by 3.24 Å along [1 0 0] on average.", "forms": {"A": {"energy, eV": 0.0, "form": "The guest is on a site of P, 0.01 Å from its centre. An atom of P (2.3 Å from the guest) lies off the sites, 2.21 Å from an atom of Mo."}, "B": {"energy, eV": 0.48, "form": "The guest is on a site of P, 0.3 Å from its centre. An atom of P (2.2 Å from the guest) lies off the sites, 2.16 Å from an atom of P."}, "C": {"energy, eV": 0.32, "form": "The guest lies off the sites, 1.87 Å from the nearest."}}, "hops": [{"from": "A", "to": "B", "in which": "an atom of P moves 1.47 Å", "top, eV": 0.95}, {"from": "B", "to": "C", "in which": "an atom of P moves 1.74 Å and the guest moves 1.72 Å", "top, eV": 1.17}, {"from": "C", "to": "B", "in which": "an atom of P moves 1.74 Å and the guest moves 1.72 Å", "top, eV": 1.17}, {"from": "B", "to": "A", "in which": "an atom of P moves 1.47 Å", "top, eV": 0.95}]}, "run_times": ["r²SCAN relaxation of the perfect supercell, in our DFT code (128 atoms): 72 s on 16 vCPUs (AMD EPYC).", "r²SCAN single points at the full cutoff, on the fine mesh with a search for lower electronic states, and on the coarse mesh, in our DFT code (128 atoms): 1,116 s on 16 vCPUs (Intel Xeon).", "single points in PBEsol, RPBE, optB86b-vdW, in our DFT code (128 atoms): 131 s on 8 vCPUs (AMD EPYC).", "relaxations of a reference crystal or molecule in each functional, in our DFT code, 8 runs (1 to 8 atoms): 5 to 62 s each on 8 vCPUs (AMD EPYC, Intel Xeon).", "a search for forms and paths with the learned potential PET-OMat-S 1.0, which only proposes structures (129 atoms): 1,313 s on 8 vCPUs (AMD EPYC).", "a stretch of the search for the lowest path, which is many r²SCAN relaxations and elastic bands, in our DFT code (129 atoms): 290 s on one H100.", "r²SCAN single points at the full cutoff, on the fine mesh with a search for lower electronic states, and on the coarse mesh, in our DFT code, 5 runs (129 atoms): 34 to 36 s each on one H100.", "single points in PBEsol, RPBE, optB86b-vdW, in our DFT code (129 atoms): 30 s on one H100."]}